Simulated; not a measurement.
{"reaction": "NbI5 + HN(CH3)2 → Nb(N(CH3)2)I4 + HI", "what": "Protolysis in the gas: the N(CH3)2 of HN(CH3)2 takes the place of I on Nb, and that leaves with its H.", "about": "One reaction of two uncharged molecules in the gas. The first is a precursor for atomic layer or chemical vapour deposition, a fragment of one or the product of its earlier exchanges, and the other a co-reactant, etchant, by-product or radical that it may meet. Such reactions run where doses overlap, and are only analogues of those on a surface. The reaction was listed by rule, so the same pair may react faster in another way, and its molecules may never have been made. Each is taken as a monomer, though some, such as BH3 and many of Al's, dimerise. Formulas show which atoms are joined, and no multiple bonds.", "method": {"program": "PySCF 2.15.1, in Gaussian basis sets with density fitting. Elements beyond Kr have scalar-relativistic core potentials, and lighter ones no relativity.", "search": "The learned potential OrbMol-v2 searched each molecule's shapes, conformers and spins. It sought the path from random guesses with the bonds half made, and by drawing the free molecules together, and followed each saddle down on both sides. Isomers of one complex are taken to interconvert freely.", "structures": "The lowest few forms of each molecule and the lowest path's saddles were relaxed in ωB97X-D3(BJ), in def2-TZVP with def2-SVP on C and H. So were that path's intermediates, and the reactants' complex and the deepest one where the potential binds them by over 34 kJ/mol, in one whole spin. That functional also gave the harmonic vibrations (by finite differences), the dipoles, the Mayer bond orders and the Hirshfeld charges, whose free atoms are spherical, spin-restricted Hartree–Fock ones.", "energies": "Single points on those structures in def2-TZVPD, with no counterpoise correction. ωB97M-V is the main method, and each molecule has the spin that is lowest in it. Open shells are unrestricted, and so is a singlet saddle, pair's complex or molecule with a partly filled d shell, where ωB97X-D3(BJ) finds that lower. Those states were tested for stability only in that functional, from which the others start. The d⁰ molecules of Cr, Ru and Os were tested too, unless a doubt says otherwise, but are taken as open shells only where all four functionals prefer that by 8 kJ/mol or more, since exact exchange favours it. Other singlet molecules are restricted and untested. r²SCAN has no exact exchange, and usually puts barriers too low. Spin–orbit coupling is left out, but for the levels of free O, OH and halogen atoms, which are from separate first-order PBE0 runs in our DFT code.", "thermal_terms": "Ideal gases at 1 bar, of rigid rotors with unscaled harmonic vibrations, each in one conformer. The entropy of modes under about 100 cm⁻¹ is damped by Grimme's formula. All the methods share these terms.", "rates": "Transition-state theory from the free reactants over each saddle, with Eckart's tunnelling. That is in series with their meeting, as hard spheres 5 Å across, and with the products' parting, by detailed balance with such a meeting (or for a single product, with its falling apart at kT/h). They're forward rates, in the limit of high pressure, with any complex in a steady state. An error of 10 kJ/mol changes one eightfold at 300 °C. The shared entropies' error can be tenfold too, and isn't in the spread."}, "known_errors": ["Against measurements on small molecules, ωB97M-V missed three of our five marks. Its reaction enthalpies are off by 7 kJ/mol on average (8%) in 27 cases with no transition metal, which passed, and by 20 (24%) in 14 with one, which missed. Its 16 rates of abstraction are off threefold on average, which passed. Its 12 other rates are off twentyfold, and their changes between like cases by 106%, which missed. The worst are its only two of transition metals: Ti(NMe2)4 with NH3 is ten million times too slow, for no known reason, and Fe(CO)4 with H2, which changes spin, 20,000 times too fast. Its 20 activation energies are off by 7 kJ/mol (42%), which missed. In that order CCSD(T), which lacks that Ti case, is off by 6%, 16%, elevenfold, eightfold and 21%. Four more cases have no calculated rate. Nearly all the rates are of silanes and germanes, and none is of Mo, W, Ru, Rh or Ir, nor of an exchange between centres, a silylation, an addition to an oxo or a transfer of O.", "In 47 random cases with a rate, most of them small, a separate search from other random starts gave one over ten times higher in 1 (2%), by 300,000 times, and over ten times lower in 2.", "DFT refines only the potential's lowest saddle for a stage, unless that fails. "], "molecules": {"NbI5": {"spin": "singlet", "reacting_bonds": ["Nb–I 2.60 Å, order 1.27"], "charges_e": ["Nb +0.46"], "dipole_D": 0.14, "symmetry_number": 6}, "HN(CH3)2": {"spin": "singlet", "reacting_bonds": ["H–N 1.01 Å, order 0.98"], "dipole_D": 1.07, "symmetry_number": 1}, "Nb(N(CH3)2)I4": {"spin": "singlet", "reacting_bonds": ["Nb–N 1.88 Å, order 1.33"], "charges_e": ["Nb +0.56"], "dipole_D": 4.67, "symmetry_number": 2}, "HI": {"spin": "singlet", "reacting_bonds": ["H–I 1.61 Å, order 0.99"], "dipole_D": 0.51, "symmetry_number": 1}}, "reaction_enthalpy_at_298_K_kJ_mol": {"ωB97M-V": -27.2, "PW6B95-D3(BJ)": -3.6, "PBE0-D3(BJ)": -9.7, "r²SCAN-D4": -12.6, "range": "23.6 kJ/mol, 178% of their mean size", "signs": "agree"}, "of_which_zero_point_kJ_mol": -14.6, "reaction_entropy_at_298_K_J_mol_K": -7.8, "ωB97M-V_reaction_free_energy_at_1_bar_kJ_mol": {"100 °C": -24.1, "200 °C": -23.2, "300 °C": -22.4, "400 °C": -21.7}, "paths": [{"whole_spin": "singlet", "tries": 192, "path": "The lowest found. A lower one may exist.", "stages": [{"no_saddle_in_DFT": "The potential has one between the reactants' complex and an intermediate that of the reacting bonds has only the old H–N and the new Nb–N. DFT converged one from it, but its descents didn't reach those minima.", "electronic_energy_of_the_potentials_saddle_over_the_free_reactants_kJ_mol": {"ωB97M-V": 8.4, "PW6B95-D3(BJ)": 4.2, "PBE0-D3(BJ)": 1.6, "r²SCAN-D4": -3.6, "range": "12.0 kJ/mol, of values near zero", "signs": "differ"}}, {"saddle_between": "an intermediate that of the reacting bonds has only the old H–N and the new Nb–N and the products' complex, by descents on the potential, whose saddle is like this one", "imaginary_mode_cm-1": "825i", "enthalpy_over_the_free_reactants_at_298_K_kJ_mol": {"ωB97M-V": 10.3, "PW6B95-D3(BJ)": 18.4, "PBE0-D3(BJ)": 4.1, "r²SCAN-D4": -0.7, "range": "19.1 kJ/mol, 228% of their mean size", "signs": "too near zero to tell"}, "of_which_zero_point_kJ_mol": -10.7, "entropy_at_298_K_J_mol_K": -169.0, "parting": ["Nb–I 4.36 Å, order 0.10", "H–N 1.38 Å, order 0.27"], "forming": ["Nb–N 2.06 Å, order 0.83", "H–I 1.81 Å, order 0.73"], "charge_on_the_first_reactants_atoms_e": -0.06, "structure_Å": "Nb 0.00 0.00 0.00; I 0.45 -0.92 2.33; I 2.86 2.81 1.72; I -2.56 0.47 -0.48; I 2.31 0.22 -1.18; I -0.36 -2.22 -1.41; C -0.69 2.57 1.40; H -0.81 1.82 2.20; H -1.69 2.85 1.03; H -0.18 3.45 1.82; N 0.13 2.03 0.30; H 1.37 2.22 0.86; C 0.16 3.01 -0.80; H 0.47 3.99 -0.41; H 0.88 2.69 -1.57; H -0.84 3.08 -1.25"}], "lowest_complexes_found": [{"what": "the reactants' complex", "enthalpy_over_the_free_reactants_at_298_K_kJ_mol": {"ωB97M-V": -104.0, "PW6B95-D3(BJ)": -103.6, "PBE0-D3(BJ)": -98.4, "r²SCAN-D4": -88.5, "range": "15.5 kJ/mol, 16% of their mean size", "signs": "agree"}, "entropy_at_298_K_J_mol_K": -182.8, "parting": ["Nb–I 2.69 Å, order 1.19", "H–N 1.02 Å, order 0.93"], "forming": ["Nb–N 2.44 Å, order 0.37", "H–I 2.91 Å, order 0.00"], "charge_on_the_first_reactants_atoms_e": -0.14}]}], "rates": {"°C": [100, 200, 300, 400], "log10_rate_constant_cm3_per_molecule_and_s": {"ωB97M-V": [-16.5, -16.1, -15.8, -15.6], "PW6B95-D3(BJ)": [-17.7, -17.0, -16.6, -16.2], "PBE0-D3(BJ)": [-15.7, -15.5, -15.3, -15.1], "r²SCAN-D4": [-15.2, -15.1, -14.9, -14.8], "range": [2.5, 1.9, 1.7, 1.4]}, "ωB97M-V_log10_chance_per_collision": [-7.1, -6.7, -6.5, -6.2], "ωB97M-V_limited_at_300_°C_by": "a saddle", "ωB97M-V_tunnelling_factor_at_the_highest_saddle": [1.5, 1.3, 1.2, 1.2]}, "doubts": ["Some of these results are doubtful; see the notes after them."], "notes_on_the_results": {"doubts": ["A stage of the singlet path has no saddle in DFT, and its rate takes that stage to be no bottleneck."]}, "run_times": ["search over shapes, conformers and spins, with the learned potential OrbMol-v2, 4 runs (2 to 14 atoms): 7 to 52 s each on 4 vCPUs (AMD EPYC, Intel Xeon).", "ωB97X-D3(BJ) relaxations and vibrations, and single points in four functionals, in PySCF (6 atoms): 2,190 s on 8 vCPUs (AMD EPYC).", "ωB97X-D3(BJ) relaxations and vibrations, and single points in four functionals, in PySCF, 2 runs (2 to 10 atoms): 11 to 95 s each on 4 vCPUs (AMD EPYC).", "ωB97X-D3(BJ) relaxations and vibrations, and single points in four functionals, in PySCF (14 atoms): 2,023 s on 16 vCPUs (Intel Xeon).", "search for a reaction's path, with the learned potential OrbMol-v2, 2 runs (16 atoms): 288 to 687 s each on 16 vCPUs (AMD EPYC, Intel Xeon).", "ωB97X-D3(BJ) saddle search and vibrations, and single points in four functionals, in PySCF, 2 runs (16 atoms): 2,932 to 13,777 s each on 16 vCPUs (AMD EPYC, Intel Xeon).", "ωB97X-D3(BJ) relaxation of a complex, its vibrations, and single points in four functionals, in PySCF (16 atoms): 3,527 s on 16 vCPUs (Intel Xeon).", "ωB97X-D3(BJ) relaxation of a complex, in PySCF (16 atoms): 6,172 s on 16 vCPUs (AMD EPYC)."]}